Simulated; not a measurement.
{"formula": "YAgO3", "space_group": "Pbcm", "property": "Bader charges", "method": {"name": "r²SCAN, with Bader's analysis of the density", "program": "our DFT code", "known_error": "In our tests on over 100 crystals, our DFT code's and VASP's mean charges of an element differed by 0.01 e in the median, and by about 0.3 e at most, in perchlorates, where our DFT code's match a calculation with all the electrons."}, "notes": ["Sites are numbered by element in the order of the structure's list, and are given only where an element's atoms differ by 0.05 e or more.", "A Bader charge is not an oxidation state: in a salt it's usually smaller, and in an alloy it also counts how the atoms share the space.", "Our own script averages the atoms' charges, and gives any maximum of the density on a bond between two like atoms of a non-metal or metalloid to those atoms.", "The remaining notes are on the crystal's structure and ground state.", "In our tests on oxides and fluorides of Cu or Ag that is beyond divalent, the gap in r²SCAN was typically 45 to 65% narrower than HSE06's, which may itself be too wide."], "values": {"mean_charges_e": {"Ag": 1.15, "Y": 2.28, "O": -1.14}, "charges_of_unlike_sites_e": {"O1": -1.01, "O2": -1.21}, "mean_basin_volumes_Å3": {"Y": 12.3, "Ag": 15.3, "O": 12.8}}, "structure": {"cell": {"a": 3.755, "b": 12.71, "c": 5.528}, "sites": [["Y", "4d", 0.2403, 0.0769, 0.25], ["Ag", "4d", 0.434, 0.8282, 0.25], ["O", "4c", 0.2935, 0.25, 0], ["O", "8e", 0.2444, 0.576, 0.5007]], "relaxed_in": "r²SCAN", "starting_structure": "a guess, made by putting other elements into a known structure and scaling its cell"}, "ground_state": {"method": "r²SCAN", "program": "our DFT code", "energy_above_hull_meV_per_atom": 29, "magnetic_order": "none"}, "run_times": {"this_property": ["Our DFT code, r²SCAN single point with Bader charges (20 atoms, 140 k-points): 27 s on 4 vCPUs (AMD EPYC)."]}}